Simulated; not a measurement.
{"material": "Fm-3m CaS(100) on Pnma Sb₂Se₃(100)", "family": "junctions of semiconductors and insulators", "design": {"substrate": "Sb2Se3", "film": "CaS", "fit": 1}, "method": "One abrupt interface between two stoichiometric slabs in vacuum, at 0 K, with the film strained to the substrate. Indices are on the axes of each space group's standard setting. Each crystal was relaxed beforehand in r²SCAN+rVV10 in VASP. The learned potential PET-MAD ranked its faces and endings, and with D3 chose the arrangement, and but for magnetic metals and some other magnets set the film's thinning and inner displacements and each slab's far face, which DFT holds as they are. r²SCAN+rVV10 in our DFT code (PAW, 480 eV, dipole correction) relaxed up to 6 Å on each side of the interface, and the same atoms of each slab alone, for up to three pairs of endings. The values are those of the pair with the highest work of separation less the cost of its two cuts, which is the potential's less what the bare slabs gain in DFT. Band edges are those of the unstrained bulk crystals in HSE06, plus any spin–orbit shift from r²SCAN in VASP, lined up by the atoms' potentials in each slab's middle, and followed to the interface along any field there.", "check_against_measurements": {"summary": "The valence offsets were compared with published measurements on 103 pairs, whatever face was measured, and the conduction offsets on 40, many of them derived from measured gaps. They were 0.91 and 0.93 eV off (root mean square). Half of the valence offsets were within 0.38 eV, but 19 missed by over 1 eV, and the worst by 3.9 eV. Sorted afterwards, those with a face that is said to be made neutral by a partly filled plane, or with a warning of a field, did no better than predicting no change, and those with a gap of over 6 eV were about 1.2 eV off. The work and the dipole are unchecked. About a fifth of the library was added after this comparison: most of its magnets, ordered alloys and semimetals, every crystal of over 24 atoms, and those with Pr, Nd or a noble gas.", "properties": {"valence offset": {"bar": "missed, with a mean error in a change of 0.92 eV, against a bar of 0.35 and 1.76 for predicting no change", "least_change_taken_as_resolved": "0.95 eV"}, "conduction offset": {"bar": "missed, with a mean error in a change of 0.70 eV, against a bar of 0.35 and 1.42 for predicting no change", "least_change_taken_as_resolved": "0.95 eV"}}}, "known_limit": "Our DFT code often warns that a k-mesh, which is shifted off Γ, lacks the crystal's symmetry. For 107 bulk crystals with that warning, the HSE06 gaps were within 0.1 eV of VASP's. Its effect on the slabs is untested.", "warnings": ["Nothing tests how far the two crystals would react in time, or whether this interface could be grown. Other faces, endings or oxygen contents can give very different values."], "substrate": {"formula": "Sb2Se3", "space_group": "Pnma", "lattice_lengths_A": [11.993, 3.991, 11.636], "face": "(100)", "cells_in_the_ending": 1, "outer_planes_before_relaxing": "Se, SbSe at 0.9 Å, SbSe at 2.0 Å, SbSe at 3.0 Å", "on_the_relaxed_bare_face": "each element's outermost atom lies at a depth of 0.0 Å for Se and 0.9 Å for Sb", "hse06_gap_eV": 1.34, "r2scan_rvv10_gap_without_spin_orbit_coupling_eV": 1.12, "spin_orbit_coupling_included": true, "bare_ionisation_energy_eV": 5.47, "bare_electron_affinity_eV": 4.13}, "film": {"formula": "CaS", "space_group": "Fm-3m", "lattice_lengths_A": [5.684, 5.684, 5.684], "face": "(100)", "cells_in_the_ending": 1, "outer_planes_before_relaxing": "CaS, CaS at 2.8 Å", "on_the_relaxed_bare_face": "each element's outermost atom lies at a depth of 0.0 Å for S and 0.1 Å for Ca", "note": "The lattice lengths are the unstrained crystal's, and the bare levels the strained film's.", "hse06_gap_eV": 3.4, "r2scan_rvv10_gap_without_spin_orbit_coupling_eV": 2.75, "spin_orbit_coupling_included": false, "bare_ionisation_energy_eV": 5.37, "bare_electron_affinity_eV": 1.97}, "fit": "3 cells of CaS(100) on 1 of Sb₂Se₃(100), with [011] along [010], in 46.4 Å² and 82 atoms; the film is strained by −0.7% and −3.5% in the plane and +0.9% along its normal", "values": {"valence_offset_eV": -0.09, "conduction_offset_eV": 1.96, "work_of_separation_J_per_m2": 0.32, "shortest_distance_across_A": 2.96, "interface_dipole_eV": -0.2, "alignment": "between types I and II, as the two valence edges are nearly level"}, "standard_errors": {}, "definitions": {"valence_offset_eV": "The film's valence edge less the substrate's.", "conduction_offset_eV": "The film's conduction edge less the substrate's.", "work_of_separation_J_per_m2": "The energy to part the interface into two relaxed slabs, with the film still strained.", "shortest_distance_across_A": "The shortest distance between an atom of the substrate and one of the film.", "interface_dipole_eV": "How far joining raises the film's levels against the substrate's, from where a common vacuum level puts them."}, "search": ["the learned potential PET-MAD, with D3's dispersion, relaxed 32 placings, and has a work of separation of 0.38 J/m² for this one", "Sb₂Se₃ ends, before relaxing and in one cell of its face, in Se, SbSe at 0.9 Å, SbSe at 2.0 Å, SbSe at 3.0 Å", "CaS ends, before relaxing and in one cell of its face, in CaS, CaS at 2.8 Å"], "other_endings": [], "bonding": "shortest distance across 2.96 Å (Ca–Se, the film's atom first); contacts within 1.17 times their covalent radii and 0.7 Å of both atoms' shortest: Ca–Se 2.2 per nm² at 2.96 Å", "structure": {"cell_A": [[3.991, 0.0, 0.0], [0.0, 11.636, 0.0], [0.0, 0.0, 57.6]], "symbols": "Se Sb Se Se Sb Sb Se Se Sb Se Se Sb Se Se Sb Sb Se Se Sb Se Se Sb Se Se Sb Sb Se Se Sb Se Se Sb Se Se Sb Sb Se Se Sb Se Ca S Ca S Ca S Ca S Ca S Ca S Ca S Ca S Ca S Ca S Ca S Ca S Ca S Ca S Ca S Ca S Ca S Ca S Ca S Ca S Ca S", "substrate_atoms": 40, "positions_from_the_learned_potential_A": [[0.99, 2.22, 7.25], [2.99, 0.53, 8.12], [2.99, 5.28, 8.07], [1.0, 10.08, 9.24], [0.99, 4.04, 9.31], [2.99, 7.88, 10.23], [2.99, 1.49, 10.5], [0.99, 6.42, 11.33], [0.99, 11.21, 11.57], [2.99, 9.39, 12.4], [1.0, 3.57, 13.35], [2.99, 5.38, 14.13], [2.99, 0.63, 14.34], [1.0, 7.3, 15.23], [1.0, 2.0, 15.51], [2.99, 9.64, 16.23], [2.99, 4.33, 16.51], [1.0, 11.0, 17.4], [1.0, 6.26, 17.62], [2.99, 8.07, 18.39], [1.0, 2.25, 19.35], [2.99, 0.44, 20.13], [2.99, 5.18, 20.34], [1.0, 10.15, 21.23], [1.0, 3.82, 21.51], [2.99, 7.81, 22.23], [2.99, 1.49, 22.51], [1.0, 6.45, 23.4], [1.0, 11.2, 23.61], [2.99, 9.39, 24.39], [0.97, 3.6, 25.3], [2.96, 5.48, 26.15], [2.98, 0.69, 26.37], [0.97, 7.3, 27.21], [0.97, 2.24, 27.51], [2.97, 10.16, 28.12], [2.97, 4.25, 28.48], [0.97, 11.19, 29.55], [0.96, 6.37, 29.64], [2.96, 8.07, 30.29], [2.94, 7.75, 50.27], [0.94, 5.81, 50.35], [0.95, 5.81, 47.48], [2.94, 7.75, 47.45], [2.94, 7.75, 44.61], [0.94, 5.81, 44.61], [0.94, 5.81, 41.74], [2.94, 7.75, 41.74], [2.94, 7.75, 38.87], [0.94, 5.81, 38.87], [0.94, 5.81, 35.98], [2.94, 7.74, 36.06], [2.94, 7.76, 33.23], [0.94, 5.79, 33.1], [2.94, 3.87, 50.27], [0.94, 1.93, 50.35], [0.95, 1.93, 47.48], [2.94, 3.87, 47.45], [2.94, 3.87, 44.61], [0.94, 1.93, 44.61], [0.94, 1.93, 41.74], [2.94, 3.87, 41.74], [2.94, 3.87, 38.87], [0.94, 1.93, 38.87], [0.94, 1.92, 35.97], [2.94, 3.87, 36.01], [2.94, 3.84, 33.18], [0.94, 1.92, 33.11], [2.94, 11.63, 50.27], [0.94, 9.69, 50.35], [0.95, 9.69, 47.48], [2.94, 11.63, 47.45], [2.94, 11.63, 44.61], [0.94, 9.69, 44.61], [0.94, 9.69, 41.74], [2.94, 11.63, 41.74], [2.94, 11.63, 38.87], [0.94, 9.69, 38.87], [0.94, 9.69, 36.01], [2.94, 11.63, 36.03], [2.94, 11.6, 33.15], [0.94, 9.69, 33.24]], "relaxed_positions_A": [[0.99, 2.22, 7.25], [2.99, 0.53, 8.12], [2.99, 5.28, 8.07], [1.0, 10.08, 9.24], [0.99, 4.04, 9.31], [2.99, 7.88, 10.23], [2.99, 1.49, 10.5], [0.99, 6.42, 11.33], [0.99, 11.21, 11.57], [2.99, 9.39, 12.4], [1.0, 3.57, 13.35], [2.99, 5.38, 14.13], [2.99, 0.63, 14.34], [1.0, 7.3, 15.23], [1.0, 2.0, 15.51], [2.99, 9.64, 16.23], [2.99, 4.33, 16.51], [1.0, 11.0, 17.4], [1.0, 6.26, 17.62], [2.99, 8.07, 18.39], [1.0, 2.25, 19.35], [2.99, 0.44, 20.13], [2.99, 5.18, 20.34], [1.0, 10.15, 21.23], [1.0, 3.82, 21.51], [2.99, 7.81, 22.23], [2.99, 1.49, 22.51], [1.0, 6.45, 23.4], [1.0, 11.2, 23.61], [2.99, 9.39, 24.39], [0.97, 3.58, 25.29], [2.96, 5.47, 26.14], [2.97, 0.68, 26.35], [0.97, 7.26, 27.22], [0.97, 2.23, 27.51], [2.97, 10.13, 28.06], [2.97, 4.23, 28.45], [0.97, 11.13, 29.52], [0.97, 6.4, 29.7], [2.96, 8.11, 30.3], [2.94, 7.76, 50.27], [0.95, 5.82, 50.35], [0.95, 5.82, 47.48], [2.94, 7.76, 47.45], [2.94, 7.76, 44.61], [0.95, 5.82, 44.61], [0.95, 5.82, 41.74], [2.94, 7.76, 41.74], [2.94, 7.76, 38.87], [0.95, 5.82, 38.87], [0.95, 5.82, 36.0], [2.94, 7.75, 36.05], [2.94, 7.79, 33.24], [0.95, 5.81, 33.06], [2.94, 3.88, 50.27], [0.95, 1.94, 50.35], [0.95, 1.94, 47.48], [2.94, 3.88, 47.45], [2.94, 3.88, 44.61], [0.95, 1.94, 44.61], [0.95, 1.94, 41.74], [2.94, 3.88, 41.74], [2.94, 3.88, 38.87], [0.95, 1.94, 38.87], [0.95, 1.94, 35.98], [2.94, 3.88, 36.0], [2.94, 3.86, 33.19], [0.95, 1.94, 33.09], [2.94, 11.64, 50.27], [0.95, 9.7, 50.35], [0.95, 9.7, 47.48], [2.94, 11.64, 47.45], [2.94, 11.64, 44.61], [0.95, 9.7, 44.61], [0.95, 9.7, 41.74], [2.94, 11.64, 41.74], [2.94, 11.64, 38.87], [0.95, 9.7, 38.87], [0.95, 9.7, 36.02], [2.94, 11.65, 36.03], [2.94, 11.62, 33.2], [0.95, 9.71, 33.23]], "largest_force_eV_per_A": 0.046}, "run_times": ["structure search with the learned potential PET-MAD and D3 (82 atoms): 172 s on 16 vCPUs (AMD EPYC).", "r²SCAN+rVV10 potentials and edges of a bulk crystal in our DFT code, 2 runs (2 to 20 atoms): 4 to 27 s each on 16 vCPUs (AMD EPYC).", "HSE06 band edges of a bulk crystal in our DFT code, 2 runs (2 to 20 atoms): 10 to 43 s each on 16 vCPUs (AMD EPYC, Intel Xeon).", "r²SCAN+rVV10 relaxation of a slab in our DFT code, 3 runs (40 to 82 atoms): 32 to 481 s each on 16 vCPUs (AMD EPYC, Intel Xeon).", "r²SCAN+rVV10 single point of a slab in our DFT code, 3 runs (40 to 82 atoms): 25 to 91 s each on 16 vCPUs (AMD EPYC)."]}